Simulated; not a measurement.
{"material": "I4/mmm K₂HgO₂(001) on Cmce P(010)", "family": "junctions of semiconductors and insulators", "design": {"substrate": "P", "film": "K2HgO2", "fit": 1}, "method": "One abrupt interface between two stoichiometric slabs in vacuum, at 0 K, with the film strained to the substrate. Indices are on the axes of each space group's standard setting. Each crystal was relaxed beforehand in r²SCAN+rVV10 in VASP. The learned potential PET-MAD ranked its faces and endings, and with D3 chose the arrangement, and but for magnetic metals and some other magnets set the film's thinning and inner displacements and each slab's far face, which DFT holds as they are. r²SCAN+rVV10 in our DFT code (PAW, 480 eV, dipole correction) relaxed up to 6 Å on each side of the interface, and the same atoms of each slab alone, for up to three pairs of endings. The values are those of the pair with the highest work of separation less the cost of its two cuts, which is the potential's less what the bare slabs gain in DFT. Band edges are those of the unstrained bulk crystals in HSE06, plus any spin–orbit shift from r²SCAN in VASP, lined up by the atoms' potentials in each slab's middle, and followed to the interface along any field there.", "check_against_measurements": {"summary": "The valence offsets were compared with published measurements on 103 pairs, whatever face was measured, and the conduction offsets on 40, many of them derived from measured gaps. They were 0.91 and 0.93 eV off (root mean square). Half of the valence offsets were within 0.38 eV, but 19 missed by over 1 eV, and the worst by 3.9 eV. Sorted afterwards, those with a face that is said to be made neutral by a partly filled plane, or with a warning of a field, did no better than predicting no change, and those with a gap of over 6 eV were about 1.2 eV off. The work and the dipole are unchecked. About a fifth of the library was added after this comparison: most of its magnets, ordered alloys and semimetals, every crystal of over 24 atoms, and those with Pr, Nd or a noble gas.", "properties": {"valence offset": {"bar": "missed, with a mean error in a change of 0.92 eV, against a bar of 0.35 and 1.76 for predicting no change", "least_change_taken_as_resolved": "0.95 eV"}, "conduction offset": {"bar": "missed, with a mean error in a change of 0.70 eV, against a bar of 0.35 and 1.42 for predicting no change", "least_change_taken_as_resolved": "0.95 eV"}}}, "known_limit": "Our DFT code often warns that a k-mesh, which is shifted off Γ, lacks the crystal's symmetry. For 107 bulk crystals with that warning, the HSE06 gaps were within 0.1 eV of VASP's. Its effect on the slabs is untested.", "warnings": ["Nothing tests how far the two crystals would react in time, or whether this interface could be grown. Other faces, endings or oxygen contents can give very different values."], "caution": "Some of these results are doubtful; see the notes after them.", "substrate": {"formula": "P", "space_group": "Cmce", "lattice_lengths_A": [3.287, 10.659, 4.484], "face": "(010)", "cells_in_the_ending": 1, "outer_planes_before_relaxing": "P₂, P₂ at 2.1 Å", "hse06_gap_eV": 0.39, "r2scan_rvv10_gap_without_spin_orbit_coupling_eV": 0.01, "spin_orbit_coupling_included": false, "bare_ionisation_energy_eV": 4.66, "bare_electron_affinity_eV": 4.26}, "film": {"formula": "K2HgO2", "space_group": "I4/mmm", "lattice_lengths_A": [3.856, 3.856, 13.988], "face": "(001)", "cells_in_the_ending": 1, "outer_planes_before_relaxing": "K, O at 0.4 Å, Hg at 2.4 Å", "on_the_relaxed_bare_face": "each element's outermost atom lies at a depth of 0.0 Å for K, 0.4 Å for O and 2.4 Å for Hg", "note": "The lattice lengths are the unstrained crystal's, and the bare levels the strained film's.", "hse06_gap_eV": 3.29, "r2scan_rvv10_gap_without_spin_orbit_coupling_eV": 2.36, "spin_orbit_coupling_included": true, "bare_ionisation_energy_eV": 3.78, "bare_electron_affinity_eV": 0.49}, "fit": "6 cells of K₂HgO₂(001) on 6 of P(010), with [1-10] along [10-1], in 88.4 Å² and 210 atoms; the film is strained by +2.5% and −3.3% in the plane and +0.4% along its normal", "values": {"valence_offset_eV": -0.49, "conduction_offset_eV": 2.4, "work_of_separation_J_per_m2": 0.29, "shortest_distance_across_A": 3.44, "interface_dipole_eV": -1.37, "alignment": "straddling (type I), with the lower conduction edge in P and the higher valence edge in P"}, "standard_errors": {"valence_offset_eV": 0.2, "conduction_offset_eV": 0.2, "interface_dipole_eV": 0.2}, "definitions": {"valence_offset_eV": "The film's valence edge less the substrate's.", "conduction_offset_eV": "The film's conduction edge less the substrate's.", "work_of_separation_J_per_m2": "The energy to part the interface into two relaxed slabs, with the film still strained.", "shortest_distance_across_A": "The shortest distance between an atom of the substrate and one of the film.", "interface_dipole_eV": "How far joining raises the film's levels against the substrate's, from where a common vacuum level puts them.", "standard_errors": "Rough allowances for tied endings, a field in a slab, charge in r²SCAN's bands or a semimetal's gap on the k-mesh. They aren't statistical, and leave out the method's own error."}, "search": ["the learned potential PET-MAD, with D3's dispersion, relaxed 32 placings, and has a work of separation of 0.43 J/m² for this one", "P ends, before relaxing and in one cell of its face, in P₂, P₂ at 2.1 Å", "K₂HgO₂ ends, before relaxing and in one cell of its face, in K, O at 0.4 Å, Hg at 2.4 Å"], "other_endings": [], "bonding": "shortest distance across 3.44 Å (K–P, the film's atom first); contacts within 1.17 times their covalent radii and 0.7 Å of both atoms' shortest: K–P 12.4 per nm² at 3.44–3.62 Å", "structure": {"cell_A": [[3.287, 4.484, 0.0], [-13.149, 8.967, 0.0], [0.0, 0.0, 60.48]], "symbols": "P P P P P P P P P P P P P P P P P P P P P P P P P P P P P P P P P P P P P P P P P P P P P P P P P P P P P P P P P P P P P P P P P P P P P P P P P P P P P P P P P P P P P P P P P P P P P P P P P P P P P P P P P P P P P P P P P P P P P P P P K O Hg O K K O Hg O K K O Hg O K K O Hg O K K O Hg O K K O Hg O K K O Hg O K K O Hg O K K O Hg O K K O Hg O K K O Hg O K K O Hg O K K O Hg O K K O Hg O K K O Hg O K K O Hg O K K O Hg O K K O Hg O K", "substrate_atoms": 120, "positions_from_the_learned_potential_A": [[-8.23, 10.86, 7.54], [-9.87, 9.4, 7.54], [-8.23, 11.64, 9.63], [-9.87, 13.1, 9.63], [-9.86, 10.82, 12.85], [-8.22, 9.35, 12.85], [-9.86, 11.6, 14.96], [-11.5, 8.58, 14.96], [-8.22, 10.82, 18.18], [-9.86, 9.35, 18.18], [-8.22, 11.6, 20.29], [-9.86, 13.06, 20.29], [-9.86, 10.82, 23.51], [-8.22, 9.35, 23.51], [-9.86, 11.6, 25.62], [-11.5, 8.58, 25.62], [-8.21, 10.72, 28.82], [-9.85, 9.24, 28.81], [-8.2, 11.48, 30.91], [-9.86, 12.94, 30.93], [-4.94, 6.38, 7.54], [-6.58, 4.92, 7.54], [-4.94, 7.16, 9.63], [-6.58, 8.62, 9.63], [-6.57, 6.34, 12.85], [-4.93, 4.87, 12.85], [-6.57, 7.11, 14.96], [-4.93, 8.58, 14.96], [-4.93, 6.34, 18.18], [-6.57, 4.87, 18.18], [-4.93, 7.11, 20.29], [-6.57, 8.58, 20.29], [-6.57, 6.34, 23.51], [-4.93, 4.87, 23.51], [-6.57, 7.11, 25.62], [-4.93, 8.58, 25.62], [-4.91, 6.26, 28.83], [-6.56, 4.8, 28.82], [-4.91, 7.03, 30.93], [-6.57, 8.49, 30.92], [-8.23, 6.38, 7.54], [-6.58, 9.4, 7.54], [-8.23, 7.16, 9.63], [-9.87, 8.62, 9.63], [-6.57, 10.82, 12.85], [-4.93, 9.35, 12.85], [-9.86, 7.11, 14.96], [-8.22, 8.58, 14.96], [-8.22, 6.34, 18.18], [-6.57, 9.35, 18.18], [-8.22, 7.11, 20.29], [-9.86, 8.58, 20.29], [-6.57, 10.82, 23.51], [-4.93, 9.35, 23.51], [-9.86, 7.11, 25.62], [-8.22, 8.58, 25.62], [-8.21, 6.25, 28.82], [-6.56, 9.26, 28.82], [-8.21, 7.02, 30.92], [-9.85, 8.48, 30.91], [-1.65, 6.38, 7.54], [-3.3, 4.92, 7.54], [-1.65, 7.16, 9.63], [-3.3, 8.62, 9.63], [-3.29, 6.34, 12.85], [-1.64, 4.87, 12.85], [-3.29, 7.11, 14.96], [-4.93, 4.1, 14.96], [-1.64, 6.34, 18.18], [-3.29, 4.87, 18.18], [-1.64, 7.11, 20.29], [-3.29, 8.58, 20.29], [-3.29, 6.34, 23.51], [-1.64, 4.87, 23.51], [-3.29, 7.11, 25.62], [-4.93, 4.1, 25.62], [-1.63, 6.24, 28.82], [-3.28, 4.78, 28.81], [-1.63, 7.02, 30.91], [-3.27, 8.5, 30.91], [-11.51, 10.86, 7.54], [-0.01, 0.44, 7.54], [1.64, 2.67, 9.63], [-0.01, 4.14, 9.63], [-0.0, 1.85, 12.85], [-11.5, 9.35, 12.85], [0.0, 2.63, 14.96], [1.64, 4.1, 14.96], [-11.5, 10.82, 18.18], [-0.0, 0.39, 18.18], [1.64, 2.63, 20.29], [0.0, 4.1, 20.29], [-0.0, 1.85, 23.51], [-11.5, 9.35, 23.51], [0.0, 2.63, 25.62], [1.64, 4.1, 25.62], [-11.5, 10.7, 28.81], [0.01, 0.26, 28.83], [1.65, 2.5, 30.91], [0.0, 3.97, 30.92], [-1.65, 1.89, 7.54], [-0.01, 4.92, 7.54], [-1.65, 2.67, 9.63], [-3.3, 4.14, 9.63], [-0.0, 6.34, 12.85], [1.64, 4.87, 12.85], [-3.29, 2.63, 14.96], [-1.64, 4.1, 14.96], [-1.64, 1.85, 18.18], [-0.0, 4.87, 18.18], [-1.64, 2.63, 20.29], [-3.29, 4.1, 20.29], [-0.0, 6.34, 23.51], [1.64, 4.87, 23.51], [-3.29, 2.63, 25.62], [-1.64, 4.1, 25.62], [-1.64, 1.73, 28.81], [0.0, 4.75, 28.82], [-1.65, 2.51, 30.9], [-3.27, 4.0, 30.9], [-2.3, 3.43, 52.94], [-0.65, 5.67, 52.51], [-0.65, 5.67, 50.53], [-0.66, 5.66, 48.56], [-2.3, 3.43, 48.17], [-0.66, 5.67, 45.92], [-2.3, 3.43, 45.52], [-2.3, 3.43, 43.53], [-2.3, 3.43, 41.55], [-0.66, 5.67, 41.14], [-2.3, 3.43, 38.9], [-0.66, 5.67, 38.56], [-0.65, 5.68, 36.59], [-0.64, 5.7, 34.63], [-2.28, 3.47, 34.15], [-6.68, 6.42, 52.94], [-5.03, 8.66, 52.51], [-5.04, 8.66, 50.53], [-5.05, 8.65, 48.56], [-6.68, 6.41, 48.17], [-5.04, 8.66, 45.92], [-6.68, 6.41, 45.52], [-6.68, 6.42, 43.53], [-6.68, 6.41, 41.55], [-5.04, 8.66, 41.14], [-6.68, 6.41, 38.9], [-5.05, 8.65, 38.53], [-5.06, 8.64, 36.55], [-5.06, 8.62, 34.59], [-6.7, 6.34, 34.02], [-2.84, 7.16, 52.94], [-4.49, 4.92, 52.51], [-4.49, 4.92, 50.53], [-4.5, 4.92, 48.56], [-2.85, 7.16, 48.17], [-4.49, 4.92, 45.92], [-2.85, 7.16, 45.52], [-2.85, 7.16, 43.53], [-2.85, 7.16, 41.55], [-4.49, 4.92, 41.14], [-2.85, 7.16, 38.9], [-4.5, 4.92, 38.56], [-4.51, 4.91, 36.58], [-4.51, 4.89, 34.62], [-2.87, 7.11, 34.12], [-11.06, 9.41, 52.94], [-9.42, 11.65, 52.51], [-9.42, 11.65, 50.53], [-9.43, 11.64, 48.56], [-11.07, 9.4, 48.17], [-9.42, 11.65, 45.92], [-11.07, 9.4, 45.52], [-11.07, 9.4, 43.53], [-11.07, 9.4, 41.55], [-9.42, 11.65, 41.14], [-11.07, 9.4, 38.9], [-9.42, 11.65, 38.51], [-9.41, 11.67, 36.53], [-9.4, 11.7, 34.57], [-11.05, 9.48, 34.0], [-7.23, 10.15, 52.94], [-8.87, 7.91, 52.51], [-8.87, 7.91, 50.53], [-8.88, 7.91, 48.56], [-7.23, 10.15, 48.17], [-8.87, 7.91, 45.92], [-7.23, 10.15, 45.52], [-7.23, 10.15, 43.53], [-7.23, 10.15, 41.55], [-8.87, 7.91, 41.14], [-7.23, 10.15, 38.9], [-8.88, 7.91, 38.5], [-8.88, 7.91, 36.52], [-8.87, 7.91, 34.56], [-7.23, 10.14, 34.01], [1.54, 4.17, 52.94], [-0.1, 1.93, 52.51], [-0.11, 1.93, 50.53], [-0.11, 1.93, 48.56], [1.54, 4.17, 48.17], [-0.11, 1.93, 45.92], [1.53, 4.17, 45.52], [1.54, 4.17, 43.53], [1.53, 4.17, 41.55], [-0.11, 1.93, 41.14], [1.54, 4.17, 38.9], [-0.11, 1.93, 38.54], [-0.08, 1.96, 36.56], [-0.07, 2.0, 34.61], [1.57, 4.28, 34.06]], "relaxed_positions_A": [[-8.23, 10.86, 7.54], [-9.87, 9.4, 7.54], [-8.23, 11.64, 9.63], [-9.87, 13.1, 9.63], [-9.86, 10.82, 12.85], [-8.22, 9.35, 12.85], [-9.86, 11.6, 14.96], [-11.5, 8.58, 14.96], [-8.22, 10.82, 18.18], [-9.86, 9.35, 18.18], [-8.22, 11.6, 20.29], [-9.86, 13.06, 20.29], [-9.86, 10.82, 23.51], [-8.22, 9.35, 23.51], [-9.86, 11.6, 25.62], [-11.5, 8.58, 25.62], [-8.22, 10.73, 28.84], [-9.85, 9.24, 28.85], [-8.21, 11.48, 30.97], [-9.86, 12.94, 30.98], [-4.94, 6.38, 7.54], [-6.58, 4.92, 7.54], [-4.94, 7.16, 9.63], [-6.58, 8.62, 9.63], [-6.57, 6.34, 12.85], [-4.93, 4.87, 12.85], [-6.57, 7.11, 14.96], [-4.93, 8.58, 14.96], [-4.93, 6.34, 18.18], [-6.57, 4.87, 18.18], [-4.93, 7.11, 20.29], [-6.57, 8.58, 20.29], [-6.57, 6.34, 23.51], [-4.93, 4.87, 23.51], [-6.57, 7.11, 25.62], [-4.93, 8.58, 25.62], [-4.91, 6.27, 28.86], [-6.56, 4.8, 28.85], [-4.91, 7.04, 30.98], [-6.56, 8.5, 30.97], [-8.23, 6.38, 7.54], [-6.58, 9.4, 7.54], [-8.23, 7.16, 9.63], [-9.87, 8.62, 9.63], [-6.57, 10.82, 12.85], [-4.93, 9.35, 12.85], [-9.86, 7.11, 14.96], [-8.22, 8.58, 14.96], [-8.22, 6.34, 18.18], [-6.57, 9.35, 18.18], [-8.22, 7.11, 20.29], [-9.86, 8.58, 20.29], [-6.57, 10.82, 23.51], [-4.93, 9.35, 23.51], [-9.86, 7.11, 25.62], [-8.22, 8.58, 25.62], [-8.21, 6.27, 28.85], [-6.56, 9.26, 28.85], [-8.2, 7.02, 30.97], [-9.86, 8.48, 30.97], [-1.65, 6.38, 7.54], [-3.3, 4.92, 7.54], [-1.65, 7.16, 9.63], [-3.3, 8.62, 9.63], [-3.29, 6.34, 12.85], [-1.64, 4.87, 12.85], [-3.29, 7.11, 14.96], [-4.93, 4.1, 14.96], [-1.64, 6.34, 18.18], [-3.29, 4.87, 18.18], [-1.64, 7.11, 20.29], [-3.29, 8.58, 20.29], [-3.29, 6.34, 23.51], [-1.64, 4.87, 23.51], [-3.29, 7.11, 25.62], [-4.93, 4.1, 25.62], [-1.63, 6.25, 28.84], [-3.28, 4.78, 28.84], [-1.63, 7.03, 30.95], [-3.27, 8.51, 30.96], [-11.51, 10.86, 7.54], [-0.01, 0.44, 7.54], [1.64, 2.67, 9.63], [-0.01, 4.14, 9.63], [0.0, 1.85, 12.85], [-11.5, 9.35, 12.85], [0.0, 2.63, 14.96], [1.64, 4.1, 14.96], [-11.5, 10.82, 18.18], [0.0, 0.39, 18.18], [1.64, 2.63, 20.29], [0.0, 4.1, 20.29], [0.0, 1.85, 23.51], [-11.5, 9.35, 23.51], [0.0, 2.63, 25.62], [1.64, 4.1, 25.62], [-11.5, 10.7, 28.84], [0.01, 0.25, 28.86], [1.64, 2.5, 30.96], [-0.0, 3.97, 30.97], [-1.65, 1.89, 7.54], [-0.01, 4.92, 7.54], [-1.65, 2.67, 9.63], [-3.3, 4.14, 9.63], [0.0, 6.34, 12.85], [1.64, 4.87, 12.85], [-3.29, 2.63, 14.96], [-1.64, 4.1, 14.96], [-1.64, 1.85, 18.18], [0.0, 4.87, 18.18], [-1.64, 2.63, 20.29], [-3.29, 4.1, 20.29], [0.0, 6.34, 23.51], [1.64, 4.87, 23.51], [-3.29, 2.63, 25.62], [-1.64, 4.1, 25.62], [-1.64, 1.73, 28.83], [-0.0, 4.75, 28.85], [-1.65, 2.5, 30.94], [-3.27, 4.0, 30.94], [-2.3, 3.43, 52.93], [-0.65, 5.67, 52.49], [-0.66, 5.67, 50.52], [-0.66, 5.67, 48.54], [-2.3, 3.43, 48.15], [-0.66, 5.67, 45.91], [-2.3, 3.43, 45.5], [-2.3, 3.43, 43.52], [-2.3, 3.43, 41.53], [-0.66, 5.67, 41.13], [-2.3, 3.43, 38.88], [-0.66, 5.67, 38.52], [-0.65, 5.69, 36.56], [-0.64, 5.7, 34.6], [-2.29, 3.46, 34.2], [-6.68, 6.42, 52.93], [-5.04, 8.66, 52.49], [-5.04, 8.66, 50.52], [-5.05, 8.66, 48.54], [-6.68, 6.42, 48.15], [-5.04, 8.66, 45.91], [-6.68, 6.42, 45.5], [-6.68, 6.42, 43.52], [-6.68, 6.42, 41.53], [-5.04, 8.66, 41.13], [-6.68, 6.42, 38.88], [-5.04, 8.66, 38.47], [-5.06, 8.63, 36.5], [-5.07, 8.61, 34.54], [-6.7, 6.34, 34.07], [-2.84, 7.17, 52.93], [-4.49, 4.93, 52.49], [-4.49, 4.93, 50.52], [-4.5, 4.92, 48.54], [-2.85, 7.17, 48.15], [-4.49, 4.93, 45.91], [-2.85, 7.17, 45.5], [-2.85, 7.17, 43.52], [-2.85, 7.17, 41.53], [-4.49, 4.93, 41.13], [-2.85, 7.17, 38.88], [-4.5, 4.92, 38.51], [-4.52, 4.9, 36.54], [-4.52, 4.88, 34.58], [-2.88, 7.1, 34.16], [-11.06, 9.41, 52.93], [-9.42, 11.65, 52.49], [-9.42, 11.65, 50.52], [-9.43, 11.65, 48.54], [-11.07, 9.41, 48.15], [-9.42, 11.65, 45.91], [-11.07, 9.41, 45.5], [-11.07, 9.41, 43.52], [-11.07, 9.41, 41.53], [-9.42, 11.65, 41.13], [-11.07, 9.41, 38.88], [-9.42, 11.65, 38.46], [-9.41, 11.68, 36.49], [-9.4, 11.7, 34.52], [-11.06, 9.48, 34.05], [-7.23, 10.16, 52.93], [-8.87, 7.92, 52.49], [-8.87, 7.92, 50.52], [-8.88, 7.91, 48.54], [-7.23, 10.16, 48.15], [-8.88, 7.91, 45.91], [-7.23, 10.16, 45.5], [-7.23, 10.16, 43.52], [-7.23, 10.16, 41.53], [-8.88, 7.91, 41.13], [-7.23, 10.16, 38.88], [-8.88, 7.91, 38.45], [-8.88, 7.91, 36.47], [-8.88, 7.91, 34.51], [-7.23, 10.14, 34.05], [1.54, 4.18, 52.93], [-0.11, 1.94, 52.49], [-0.11, 1.94, 50.52], [-0.12, 1.93, 48.54], [1.53, 4.18, 48.15], [-0.11, 1.94, 45.91], [1.53, 4.18, 45.5], [1.53, 4.18, 43.52], [1.53, 4.18, 41.53], [-0.11, 1.94, 41.13], [1.53, 4.18, 38.88], [-0.11, 1.94, 38.5], [-0.08, 1.97, 36.53], [-0.07, 2.01, 34.56], [1.56, 4.28, 34.11]], "largest_force_eV_per_A": 0.014}, "notes_on_the_results": {"warnings": ["r²SCAN all but closes P's gap, so its edges are less sure.", "In r²SCAN's narrower gaps the two crystals' bands overlap, so charge that passes between them may make the offsets too small."]}, "run_times": ["structure search with the learned potential PET-MAD and D3 (210 atoms): 389 s on 16 vCPUs (AMD EPYC).", "r²SCAN+rVV10 potentials and edges of a bulk crystal in our DFT code, 2 runs (4 to 5 atoms): 6 to 7 s each on 16 vCPUs (AMD EPYC).", "HSE06 band edges of a bulk crystal in our DFT code, 2 runs (4 to 5 atoms): 7 to 10 s each on 16 vCPUs (AMD EPYC).", "r²SCAN+rVV10 relaxation of a slab in our DFT code, 3 runs (90 to 210 atoms): 139 to 1,170 s each on 16 vCPUs (Intel Xeon).", "r²SCAN+rVV10 single point of a slab in our DFT code, 3 runs (90 to 210 atoms): 69 to 438 s each on 16 vCPUs (Intel Xeon)."]}